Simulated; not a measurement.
{"formula": "Pt19Ge12", "space_group": "C2", "property": "orbital make-up of the electronic states", "method": {"name": "r²SCAN, with Löwdin's projections of the states", "program": "our DFT code", "known_error": "In our tests on 61 crystals, our DFT code and VASP agreed within 0.05 eV on a centre and 1 point on a share nine times in ten, but another choice of orbitals often changes a share by 10 to 60% of itself, and typically moves a centre by 0.1 eV, or by 0.3 for an early metal's d and 0.7 for a metal's p."}, "notes": ["Our DFT code projects the states on free atoms' orbitals, made orthogonal by Löwdin's method, and our own script averages over energy, so counts and shares are approximate.", "A shell's centre is the mean energy of the middle 80% of its filled states, over all its element's atoms, and its marks are the means around their 10% and 90% points. Its count includes its share of the bonds, so a formally empty shell has one too.", "Energies are from the Fermi level, and states are counted down to −12 eV, or −17 for Ge 4s and Ge 4p. A shell may have gaps between its marks, so its centre is a mean and needn't be a level. Weight in a distant band can pull a mark far out, and the centre too.", "Densities of states are of both spins, and are converged to about 5%, except beside narrow peaks and in dips. Those at the Fermi level are averaged over about 0.1 eV, so beside a steep edge they take in its tail.", "The rest of the states lies in shells that aren't named, such as most elements' outer s, or in no orbital, as between the atoms. Most metals' empty p shells aren't projected on, so their neighbours' counts and shares take in part of that weight.", "These states are calculated without spin–orbit coupling, which would split Pt 5d."], "caution": "The crystal's structure or ground state is in some doubt; see the notes after the results.", "structure": {"cell": {"a": 12.199, "b": 6.926, "c": 12.207, "beta": 88.45}, "sites": [["Pt", "2a", 0, 0, 0], ["Pt", "4c", 0.0313, 0.2567, 0.8151], ["Pt", "4c", 0.0438, 0.6928, 0.6054], ["Pt", "4c", 0.041, 0.6541, 0.8858], ["Pt", "4c", 0.1605, 0.1766, 0.6199], ["Pt", "4c", 0.0946, 0.0615, 0.351], ["Pt", "4c", 0.1517, 0.7188, 0.2469], ["Pt", "4c", 0.1478, 0.4626, 0.4388], ["Pt", "4c", 0.2113, 0.987, 0.8945], ["Pt", "4c", 0.2182, 0.0757, 0.1297], ["Ge", "2a", 0, 0.3539, 0], ["Ge", "2b", 0, 0.2449, 0.5], ["Ge", "4c", 0.069, 0.9262, 0.7512], ["Ge", "4c", 0.179, 0.8371, 0.4814], ["Ge", "4c", 0.1501, 0.3625, 0.2426], ["Ge", "4c", 0.1576, 0.4916, 0.7238], ["Ge", "4c", 0.1676, 0.7514, 0.0419]], "relaxed_in": "r²SCAN", "starting_structure": "a guess, made by putting other elements into another crystal's structure, and relaxing or resizing it with learned potentials"}, "values": {"filled_shells": {"Pt 5d": {"electrons_per_atom": 9.0, "centre_eV": -3.67, "lower_mark_eV": -6.0, "upper_mark_eV": -1.6}, "Ge 4s": {"electrons_per_atom": 1.5, "centre_eV": -9.52, "lower_mark_eV": -11.4, "upper_mark_eV": -2.6}, "Ge 4p": {"electrons_per_atom": 2.7, "centre_eV": -4.67, "lower_mark_eV": -7.4, "upper_mark_eV": -1.0}}, "states_at_the_fermi_level_per_eV_per_atom": 0.3, "mean_states_per_eV_per_atom_in_ranges_from_the_fermi_level": {"−1.5 to 0 eV": 0.48, "−0.3 to 0 eV": 0.34, "0 to 0.3 eV": 0.27, "0 to 1.5 eV": 0.32}, "shares_at_the_fermi_level_percent": {"Pt 5d": 49, "Ge 4p": 30, "Ge 4s": 8, "the rest": 13}, "states_at_the_fermi_level_per_eV_per_atom_of_its_element": {"Pt 5d": 0.24, "Ge 4s": 0.063, "Ge 4p": 0.23}}, "ground_state": {"method": "r²SCAN", "program": "our DFT code", "energy_above_hull_meV_per_atom": 105, "magnetic_order": "none"}, "notes_on_the_results": {"notes": ["Within 1.5 eV of the Fermi level the density of states, per eV and atom and averaged over about 0.1 eV, is highest (0.72) at the lower end of that range. Within 1.5 eV of the Fermi level it is lowest (0.26) at +0.20 eV.", "The remaining notes are on the crystal's structure and ground state.", "The crystal's relaxation moved far from the starting structure."]}, "run_times": {"this_property": ["Our DFT code, r²SCAN single point with density of states (31 atoms, 108 k-points, 726-point k-mesh for the density of states): 21 min on 16 vCPUs (Intel Xeon)."]}}